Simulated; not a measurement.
{"series": "Reactions with SiH2Cl2 in the gas: silylation, by its H–SiHCl2, at a precursor's F", "what_changes": "the precursor, which may be a fragment of one or the product of its earlier exchanges, and may never have been made", "about": "These values are gathered from the members' own records, and the series may have further members that aren't given here. A pair of members is compared in the methods that have both. The methods disagree on it if two put it in opposite orders, each by more than any stated margin, and it's otherwise too close to tell if one is within that margin. Signs are counted likewise. A percentage is null where the mean size is within the margin. Agreement between methods doesn't show that they're right.", "quantities": [{"quantity": "the reaction's enthalpy at 298 K, in kJ/mol", "methods_and_checks": ["Single points in def2-TZVPD in PySCF, on ωB97X-D3(BJ) structures (or in a few cases ωB97X-V's) that the learned potential OrbMol-v2 proposed, with harmonic thermal terms. Each is one reaction of free molecules in the gas, which was listed by rule, and the pair may react faster in another way. Against measurements on small molecules, ωB97M-V missed three of our five marks. Its reaction enthalpies are off by 7 kJ/mol on average (8%) in 27 cases with no transition metal, which passed, and by 20 (24%) in 14 with one, which missed. Its 16 rates of abstraction are off threefold on average, which passed. Its 12 other rates are off twentyfold, and their changes between like cases by 106%, which missed. The worst are its only two of transition metals: Ti(NMe2)4 with NH3 is ten million times too slow, for no known reason, and Fe(CO)4 with H2, which changes spin, 20,000 times too fast. Its 20 activation energies are off by 7 kJ/mol (42%), which missed. In that order CCSD(T), which lacks that Ti case, is off by 6%, 16%, elevenfold, eightfold and 21%. Four more cases have no calculated rate. Nearly all the rates are of silanes and germanes, and none is of Mo, W, Ru, Rh or Ir, nor of an exchange between centres, a silylation, an addition to an oxo or a transfer of O."], "members": [{"member": "AlF3 + SiH2Cl2 → Al(SiHCl2)F2 + HF", "ωB97M-V": 176.6, "PW6B95-D3(BJ)": 167.9, "PBE0-D3(BJ)": 155.8, "r²SCAN-D4": 175.9}, {"member": "GaF3 + SiH2Cl2 → Ga(SiHCl2)F2 + HF", "ωB97M-V": 46.1, "PW6B95-D3(BJ)": 41.3, "PBE0-D3(BJ)": 33.6, "r²SCAN-D4": 46.6}, {"member": "HfF4 + SiH2Cl2 → Hf(SiHCl2)F3 + HF", "note": "Its own record has doubts.", "ωB97M-V": 218.6, "PW6B95-D3(BJ)": 210.5, "PBE0-D3(BJ)": 206.6, "r²SCAN-D4": 221.9}, {"member": "InF3 + SiH2Cl2 → In(SiHCl2)F2 + HF", "ωB97M-V": -2.3, "PW6B95-D3(BJ)": -9.4, "PBE0-D3(BJ)": -16.5, "r²SCAN-D4": -2.5}, {"member": "MoF5 + SiH2Cl2 → Mo(SiHCl2)F4 + HF", "ωB97M-V": 71.3, "PW6B95-D3(BJ)": 66.7, "PBE0-D3(BJ)": 63.3, "r²SCAN-D4": 84.4}, {"member": "MoO2F2 + SiH2Cl2 → MoO2(SiHCl2)F + HF", "note": "Its own record has doubts.", "ωB97M-V": 115.9, "PW6B95-D3(BJ)": 110.8, "PBE0-D3(BJ)": 105.2, "r²SCAN-D4": 130.6}, {"member": "MoOF4 + SiH2Cl2 → MoO(SiHCl2)F3 + HF", "ωB97M-V": 89.2, "PW6B95-D3(BJ)": 86.5, "PBE0-D3(BJ)": 84.3, "r²SCAN-D4": 113.1}, {"member": "NbF5 + SiH2Cl2 → Nb(SiHCl2)F4 + HF", "ωB97M-V": 159.6, "PW6B95-D3(BJ)": 151.5, "PBE0-D3(BJ)": 147.0, "r²SCAN-D4": 168.6}, {"member": "RuF5 + SiH2Cl2 → Ru(SiHCl2)F4 + HF (RuF5 as a quartet) (Ru(SiHCl2)F4 as a quartet)", "note": "Its own record has doubts.", "ωB97M-V": -177.6, "PW6B95-D3(BJ)": -168.5, "PBE0-D3(BJ)": -164.4, "r²SCAN-D4": -128.8}, {"member": "RuOF4 + SiH2Cl2 → RuO(SiHCl2)F3 + HF", "note": "Its own record has doubts.", "ωB97M-V": -107.7, "PW6B95-D3(BJ)": -104.0, "PBE0-D3(BJ)": -102.0, "r²SCAN-D4": -70.5}, {"member": "SiF4 + SiH2Cl2 → SiHCl2SiF3 + HF", "ωB97M-V": 169.6, "PW6B95-D3(BJ)": 162.6, "PBE0-D3(BJ)": 150.2, "r²SCAN-D4": 168.3}, {"member": "TaF5 + SiH2Cl2 → Ta(SiHCl2)F4 + HF", "ωB97M-V": 180.0, "PW6B95-D3(BJ)": 171.6, "PBE0-D3(BJ)": 164.9, "r²SCAN-D4": 184.6}, {"member": "TiF4 + SiH2Cl2 → Ti(SiHCl2)F3 + HF", "ωB97M-V": 195.4, "PW6B95-D3(BJ)": 189.9, "PBE0-D3(BJ)": 185.4, "r²SCAN-D4": 207.1}, {"member": "WF6 + SiH2Cl2 → W(SiHCl2)F5 + HF", "ωB97M-V": 158.4, "PW6B95-D3(BJ)": 151.1, "PBE0-D3(BJ)": 148.9, "r²SCAN-D4": 173.4}, {"member": "WOF4 + SiH2Cl2 → WO(SiHCl2)F3 + HF", "ωB97M-V": 129.0, "PW6B95-D3(BJ)": 124.4, "PBE0-D3(BJ)": 118.9, "r²SCAN-D4": 141.8}, {"member": "ZrF4 + SiH2Cl2 → Zr(SiHCl2)F3 + HF", "note": "Its own record has doubts.", "ωB97M-V": 219.1, "PW6B95-D3(BJ)": 210.1, "PBE0-D3(BJ)": 206.2, "r²SCAN-D4": 221.4}], "agreement": {"margin": 4.0, "all methods": {"on_each_member's_sign": {"agree": 15, "disagree": 0, "too_close_to_tell": 1}, "on_each_pair's_order": {"agree": 114, "disagree": 1, "too_close_to_tell": 5}}, "PW6B95-D3(BJ) against ωB97M-V": {"on_each_member's_sign": {"agree": 15, "disagree": 0, "too_close_to_tell": 1}, "on_each_pair's_order": {"agree": 117, "disagree": 0, "too_close_to_tell": 3}, "mean_difference": -4.89, "mean_absolute_difference_as_percent_of_the_mean_size": 4.7, "mean_absolute_difference_in_changes_between_members_as_percent_of_their_mean_size": 3.8}, "PBE0-D3(BJ) against ωB97M-V": {"on_each_member's_sign": {"agree": 15, "disagree": 0, "too_close_to_tell": 1}, "on_each_pair's_order": {"agree": 115, "disagree": 0, "too_close_to_tell": 5}, "mean_difference": -9.61, "mean_absolute_difference_as_percent_of_the_mean_size": 8.6, "mean_absolute_difference_in_changes_between_members_as_percent_of_their_mean_size": 7.1}, "r²SCAN-D4 against ωB97M-V": {"on_each_member's_sign": {"agree": 15, "disagree": 0, "too_close_to_tell": 1}, "on_each_pair's_order": {"agree": 114, "disagree": 1, "too_close_to_tell": 5}, "mean_difference": 12.2, "mean_absolute_difference_as_percent_of_the_mean_size": 9.0, "mean_absolute_difference_in_changes_between_members_as_percent_of_their_mean_size": 12.1}}}, {"quantity": "the enthalpy of the fastest path's highest saddle over the free reactants at 298 K, in kJ/mol", "methods_and_checks": ["Single points in def2-TZVPD in PySCF, on ωB97X-D3(BJ) structures (or in a few cases ωB97X-V's) that the learned potential OrbMol-v2 proposed, with harmonic thermal terms. Each is one reaction of free molecules in the gas, which was listed by rule, and the pair may react faster in another way. Against measurements on small molecules, ωB97M-V missed three of our five marks. Its reaction enthalpies are off by 7 kJ/mol on average (8%) in 27 cases with no transition metal, which passed, and by 20 (24%) in 14 with one, which missed. Its 16 rates of abstraction are off threefold on average, which passed. Its 12 other rates are off twentyfold, and their changes between like cases by 106%, which missed. The worst are its only two of transition metals: Ti(NMe2)4 with NH3 is ten million times too slow, for no known reason, and Fe(CO)4 with H2, which changes spin, 20,000 times too fast. Its 20 activation energies are off by 7 kJ/mol (42%), which missed. In that order CCSD(T), which lacks that Ti case, is off by 6%, 16%, elevenfold, eightfold and 21%. Four more cases have no calculated rate. Nearly all the rates are of silanes and germanes, and none is of Mo, W, Ru, Rh or Ir, nor of an exchange between centres, a silylation, an addition to an oxo or a transfer of O."], "members": [{"member": "AlF3 + SiH2Cl2 → Al(SiHCl2)F2 + HF", "ωB97M-V": 168.5, "PW6B95-D3(BJ)": 159.0, "PBE0-D3(BJ)": 147.6, "r²SCAN-D4": 152.1}, {"member": "GaF3 + SiH2Cl2 → Ga(SiHCl2)F2 + HF", "ωB97M-V": 137.1, "PW6B95-D3(BJ)": 130.6, "PBE0-D3(BJ)": 114.4, "r²SCAN-D4": 109.7}, {"member": "HfF4 + SiH2Cl2 → Hf(SiHCl2)F3 + HF", "note": "Its own record has doubts.", "ωB97M-V": 197.9, "PW6B95-D3(BJ)": 193.3, "PBE0-D3(BJ)": 185.9, "r²SCAN-D4": 186.2}, {"member": "InF3 + SiH2Cl2 → In(SiHCl2)F2 + HF", "ωB97M-V": 87.7, "PW6B95-D3(BJ)": 82.7, "PBE0-D3(BJ)": 71.3, "r²SCAN-D4": 69.4}, {"member": "MoF5 + SiH2Cl2 → Mo(SiHCl2)F4 + HF", "ωB97M-V": 149.7, "PW6B95-D3(BJ)": 136.1, "PBE0-D3(BJ)": 132.5, "r²SCAN-D4": 126.9}, {"member": "MoO2F2 + SiH2Cl2 → MoO2(SiHCl2)F + HF", "note": "Its own record has doubts.", "ωB97M-V": 178.7, "PW6B95-D3(BJ)": 170.7, "PBE0-D3(BJ)": 157.2, "r²SCAN-D4": 160.6}, {"member": "MoOF4 + SiH2Cl2 → MoO(SiHCl2)F3 + HF", "ωB97M-V": 199.9, "PW6B95-D3(BJ)": 190.9, "PBE0-D3(BJ)": 179.8, "r²SCAN-D4": 180.7}, {"member": "NbF5 + SiH2Cl2 → Nb(SiHCl2)F4 + HF", "ωB97M-V": 169.6, "PW6B95-D3(BJ)": 157.0, "PBE0-D3(BJ)": 151.9, "r²SCAN-D4": 150.0}, {"member": "RuOF4 + SiH2Cl2 → RuO(SiHCl2)F3 + HF", "note": "Its own record has doubts.", "ωB97M-V": 132.6, "PW6B95-D3(BJ)": 124.1, "PBE0-D3(BJ)": 117.7, "r²SCAN-D4": 106.9}, {"member": "SiF4 + SiH2Cl2 → SiHCl2SiF3 + HF", "ωB97M-V": 303.8, "PW6B95-D3(BJ)": 296.1, "PBE0-D3(BJ)": 280.3, "r²SCAN-D4": 280.3}, {"member": "TaF5 + SiH2Cl2 → Ta(SiHCl2)F4 + HF", "ωB97M-V": 173.8, "PW6B95-D3(BJ)": 163.1, "PBE0-D3(BJ)": 158.0, "r²SCAN-D4": 158.6}, {"member": "TiF4 + SiH2Cl2 → Ti(SiHCl2)F3 + HF", "ωB97M-V": 219.2, "PW6B95-D3(BJ)": 210.4, "PBE0-D3(BJ)": 198.6, "r²SCAN-D4": 197.6}, {"member": "WF6 + SiH2Cl2 → W(SiHCl2)F5 + HF", "ωB97M-V": 214.2, "PW6B95-D3(BJ)": 202.6, "PBE0-D3(BJ)": 199.8, "r²SCAN-D4": 202.7}, {"member": "WOF4 + SiH2Cl2 → WO(SiHCl2)F3 + HF", "ωB97M-V": 206.5, "PW6B95-D3(BJ)": 199.0, "PBE0-D3(BJ)": 186.5, "r²SCAN-D4": 187.9}, {"member": "ZrF4 + SiH2Cl2 → Zr(SiHCl2)F3 + HF", "note": "Its own record has doubts.", "ωB97M-V": 200.9, "PW6B95-D3(BJ)": 195.1, "PBE0-D3(BJ)": 187.4, "r²SCAN-D4": 187.3}], "agreement": {"margin": 4.0, "all methods": {"on_each_member's_sign": {"agree": 15, "disagree": 0}, "on_each_pair's_order": {"agree": 95, "disagree": 1, "too_close_to_tell": 9}}, "PW6B95-D3(BJ) against ωB97M-V": {"on_each_member's_sign": {"agree": 15, "disagree": 0}, "on_each_pair's_order": {"agree": 99, "disagree": 0, "too_close_to_tell": 6}, "mean_difference": -8.63, "mean_absolute_difference_as_percent_of_the_mean_size": 4.7, "mean_absolute_difference_in_changes_between_members_as_percent_of_their_mean_size": 5.8}, "PBE0-D3(BJ) against ωB97M-V": {"on_each_member's_sign": {"agree": 15, "disagree": 0}, "on_each_pair's_order": {"agree": 96, "disagree": 0, "too_close_to_tell": 9}, "mean_difference": -18.1, "mean_absolute_difference_as_percent_of_the_mean_size": 9.9, "mean_absolute_difference_in_changes_between_members_as_percent_of_their_mean_size": 7.8}, "r²SCAN-D4 against ωB97M-V": {"on_each_member's_sign": {"agree": 15, "disagree": 0}, "on_each_pair's_order": {"agree": 96, "disagree": 1, "too_close_to_tell": 8}, "mean_difference": -18.9, "mean_absolute_difference_as_percent_of_the_mean_size": 10.3, "mean_absolute_difference_in_changes_between_members_as_percent_of_their_mean_size": 10.4}}}]}